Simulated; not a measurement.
{"material": "R-3m SrZrN₂(10-14) on Fd-3m ZnAl₂S₄(110)", "family": "junctions of semiconductors and insulators", "design": {"substrate": "ZnAl2S4", "film": "SrZrN2", "fit": 1}, "method": "One abrupt interface between two stoichiometric slabs in vacuum, at 0 K, with the film strained to the substrate. Indices are on the axes of each space group's standard setting. Each crystal was relaxed beforehand in r²SCAN+rVV10 in VASP. The learned potential PET-MAD ranked its faces and endings, and with D3 chose the arrangement, and but for magnetic metals and some other magnets set the film's thinning and inner displacements and each slab's far face, which DFT holds as they are. r²SCAN+rVV10 in our DFT code (PAW, 480 eV, dipole correction) relaxed up to 6 Å on each side of the interface, and the same atoms of each slab alone, for up to three pairs of endings. The values are those of the pair with the highest work of separation less the cost of its two cuts, which is the potential's less what the bare slabs gain in DFT. Band edges are those of the unstrained bulk crystals in HSE06, plus any spin–orbit shift from r²SCAN in VASP, lined up by the atoms' potentials in each slab's middle, and followed to the interface along any field there.", "check_against_measurements": {"summary": "The valence offsets were compared with published measurements on 103 pairs, whatever face was measured, and the conduction offsets on 40, many of them derived from measured gaps. They were 0.91 and 0.93 eV off (root mean square). Half of the valence offsets were within 0.38 eV, but 19 missed by over 1 eV, and the worst by 3.9 eV. Sorted afterwards, those with a face that is said to be made neutral by a partly filled plane, or with a warning of a field, did no better than predicting no change, and those with a gap of over 6 eV were about 1.2 eV off. The work and the dipole are unchecked. About a fifth of the library was added after this comparison: most of its magnets, ordered alloys and semimetals, every crystal of over 24 atoms, and those with Pr, Nd or a noble gas.", "properties": {"valence offset": {"bar": "missed, with a mean error in a change of 0.92 eV, against a bar of 0.35 and 1.76 for predicting no change", "least_change_taken_as_resolved": "0.95 eV"}, "conduction offset": {"bar": "missed, with a mean error in a change of 0.70 eV, against a bar of 0.35 and 1.42 for predicting no change", "least_change_taken_as_resolved": "0.95 eV"}}}, "known_limit": "Our DFT code often warns that a k-mesh, which is shifted off Γ, lacks the crystal's symmetry. For 107 bulk crystals with that warning, the HSE06 gaps were within 0.1 eV of VASP's. Its effect on the slabs is untested.", "warnings": ["Nothing tests how far the two crystals would react in time, or whether this interface could be grown. Other faces, endings or oxygen contents can give very different values."], "caution": "Some of these results are doubtful; see the notes after them.", "substrate": {"formula": "ZnAl2S4", "space_group": "Fd-3m", "lattice_lengths_A": [9.982, 9.982, 9.982], "face": "(110)", "cells_in_the_ending": 1, "outer_planes_before_relaxing": "AlS₂, Zn₂Al₂S₄ at 1.9 Å (the cut goes through a plane of Al₂S₄, and leaves it partly filled, with AlS₂)", "on_the_relaxed_bare_face": "each element's outermost atom lies at a depth of 0.0 Å for S, 0.8 Å for Al and 1.8 Å for Zn", "hse06_gap_eV": 3.41, "r2scan_rvv10_gap_without_spin_orbit_coupling_eV": 2.87, "spin_orbit_coupling_included": true, "bare_ionisation_energy_eV": 7.51, "bare_electron_affinity_eV": 4.1}, "film": {"formula": "SrZrN2", "space_group": "R-3m", "lattice_lengths_A": [3.37, 3.37, 17.731], "face": "(10-14)", "cells_in_the_ending": 1, "outer_planes_before_relaxing": "SrZrN, N at 0.3 Å, SrZrN at 2.5 Å, N at 2.8 Å", "on_the_relaxed_bare_face": "each element's outermost atom lies at a depth of 0.0 Å for Sr, 0.2 Å for N and 0.4 Å for Zr", "note": "The lattice lengths are the unstrained crystal's, and the bare levels the strained film's.", "hse06_gap_eV": 1.15, "r2scan_rvv10_gap_without_spin_orbit_coupling_eV": 0.6, "spin_orbit_coupling_included": true, "bare_ionisation_energy_eV": 3.44, "bare_electron_affinity_eV": 2.29}, "fit": "3 cells of SrZrN₂(10-14) on 1 of ZnAl₂S₄(110), with [20-2-1] along [1-10], in 70.5 Å² and 204 atoms; the film is strained by −0.2% and −1.3% in the plane and +0.5% along its normal", "values": {"valence_offset_eV": 2.23, "conduction_offset_eV": -0.03, "work_of_separation_J_per_m2": 0.9, "shortest_distance_across_A": 1.82, "interface_dipole_eV": -1.84, "alignment": "between types I and II, as the two conduction edges are nearly level"}, "standard_errors": {}, "definitions": {"valence_offset_eV": "The film's valence edge less the substrate's.", "conduction_offset_eV": "The film's conduction edge less the substrate's.", "work_of_separation_J_per_m2": "The energy to part the interface into two relaxed slabs, with the film still strained.", "shortest_distance_across_A": "The shortest distance between an atom of the substrate and one of the film.", "interface_dipole_eV": "How far joining raises the film's levels against the substrate's, from where a common vacuum level puts them."}, "search": ["the learned potential PET-MAD, with D3's dispersion, relaxed 32 placings, and has a work of separation of 1.00 J/m² for this one", "ZnAl₂S₄ ends, before relaxing and in one cell of its face, in AlS₂, Zn₂Al₂S₄ at 1.9 Å (the cut goes through a plane of Al₂S₄, and leaves it partly filled, with AlS₂)", "SrZrN₂ ends, before relaxing and in one cell of its face, in SrZrN, N at 0.3 Å, SrZrN at 2.5 Å, N at 2.8 Å"], "other_endings": [], "bonding": "shortest distance across 1.82 Å (N–Al, the film's atom first); contacts within 1.17 times their covalent radii and 0.7 Å of both atoms' shortest: N–Al 1.4 per nm² at 1.82 Å, Zr–S 2.8 per nm² at 2.70–2.89 Å, Sr–S 1.4 per nm² at 3.25 Å", "structure": {"cell_A": [[7.058, 0.0, 0.0], [0.0, 9.982, 0.0], [0.0, 0.0, 60.48]], "symbols": "S Al S Zn Zn Al Al S S S S S S Al Al S S Zn Zn Al Al S S S S S S Al Al S S Zn Zn Al Al S S S S S S Al Al S S Zn Zn Al Al S S S S S S Al Al S S Zn Zn Al Al S S S S S S Al Al S S Zn Zn Al Al S S S S S Al S N Sr Zr N N Sr Zr N N Sr Zr N N Sr Zr N N Sr Zr N N Sr Zr N N Sr Zr N N Sr Zr N N Sr Zr N N Sr Zr N N Sr Zr N N Sr Zr N N Sr Zr N N Sr Zr N N Sr Zr N N Sr Zr N N Sr Zr N N Sr Zr N N Sr Zr N N Sr Zr N N Sr Zr N N Sr Zr N N Sr Zr N N Sr Zr N N Sr Zr N N Sr Zr N N Sr Zr N N Sr Zr N N Sr Zr N N Sr Zr N", "substrate_atoms": 84, "positions_from_the_learned_potential_A": [[7.06, 0.9, 7.19], [7.05, 8.89, 7.98], [7.05, 6.54, 7.67], [7.06, 2.34, 9.0], [3.53, 9.71, 9.84], [5.54, 6.06, 9.48], [1.51, 6.06, 9.48], [1.7, 8.53, 9.46], [1.84, 3.85, 9.18], [5.36, 8.53, 9.46], [5.21, 3.85, 9.18], [7.06, 6.34, 11.19], [3.53, 6.12, 10.81], [3.53, 3.75, 10.8], [7.06, 8.76, 11.22], [7.06, 1.15, 11.19], [3.53, 1.41, 11.22], [3.53, 7.4, 12.8], [7.06, 4.83, 12.99], [1.75, 1.3, 12.86], [5.31, 1.3, 12.86], [5.12, 3.66, 12.82], [5.38, 8.84, 12.9], [1.93, 3.66, 12.82], [1.67, 8.83, 12.9], [3.53, 1.34, 14.49], [7.06, 1.16, 14.49], [0.0, 8.73, 14.62], [3.53, 3.74, 14.62], [3.53, 6.15, 14.75], [7.06, 6.33, 14.75], [7.06, 2.5, 16.38], [3.53, 0.0, 16.38], [5.29, 6.24, 16.38], [1.76, 6.24, 16.38], [1.63, 8.64, 16.38], [1.89, 3.84, 16.38], [5.42, 8.64, 16.38], [5.16, 3.84, 16.38], [0.0, 6.33, 18.02], [3.53, 6.15, 18.02], [3.53, 3.74, 18.15], [0.0, 8.73, 18.15], [7.06, 1.16, 18.28], [3.53, 1.34, 18.28], [3.53, 7.49, 19.91], [0.0, 4.99, 19.91], [1.76, 1.25, 19.91], [5.29, 1.25, 19.91], [5.16, 3.65, 19.91], [5.42, 8.83, 19.91], [1.89, 3.65, 19.91], [1.63, 8.83, 19.91], [3.53, 1.34, 21.55], [0.0, 1.16, 21.55], [0.0, 8.73, 21.68], [3.53, 3.74, 21.68], [3.53, 6.15, 21.81], [0.0, 6.33, 21.81], [7.04, 2.46, 23.42], [3.55, 9.82, 23.26], [5.28, 6.27, 23.42], [1.78, 6.29, 23.41], [1.61, 8.65, 23.51], [1.86, 3.85, 23.45], [5.47, 8.64, 23.5], [5.17, 3.85, 23.46], [0.01, 6.39, 25.06], [3.53, 6.17, 25.1], [3.48, 3.78, 25.19], [0.02, 8.73, 25.44], [0.01, 1.11, 25.4], [3.57, 1.33, 25.09], [3.55, 7.53, 27.04], [0.15, 4.54, 26.2], [2.0, 1.17, 26.73], [5.12, 1.08, 26.74], [5.31, 3.56, 26.82], [5.47, 8.84, 27.2], [1.87, 3.47, 26.96], [1.65, 8.93, 27.24], [3.64, 1.51, 28.5], [4.35, 3.91, 28.85], [3.14, 5.82, 28.61], [2.03, 2.29, 53.06], [7.01, 0.63, 53.29], [3.48, 0.63, 52.85], [5.05, 2.3, 52.84], [3.6, 0.64, 50.76], [1.56, 2.3, 50.6], [5.2, 2.3, 50.63], [6.66, 0.63, 50.47], [5.2, 2.31, 48.34], [3.2, 0.64, 48.18], [6.74, 0.63, 48.17], [1.2, 2.29, 48.01], [6.81, 0.65, 45.89], [4.8, 2.3, 45.73], [1.28, 2.29, 45.72], [2.8, 0.63, 45.56], [1.35, 2.31, 43.44], [6.4, 0.64, 43.28], [2.88, 0.63, 43.27], [4.4, 2.29, 43.11], [2.95, 0.65, 40.99], [0.95, 2.3, 40.82], [4.48, 2.29, 40.82], [6.0, 0.63, 40.66], [4.55, 2.31, 38.54], [2.55, 0.64, 38.37], [6.08, 0.63, 38.37], [0.54, 2.29, 38.21], [6.15, 0.65, 36.09], [4.15, 2.3, 35.92], [0.62, 2.29, 35.92], [2.15, 0.63, 35.76], [0.68, 2.28, 33.64], [5.8, 0.62, 33.51], [2.12, 0.62, 33.5], [3.77, 2.32, 33.33], [2.29, 0.6, 31.3], [0.29, 8.93, 30.46], [3.86, 8.99, 31.28], [5.33, 0.62, 31.11], [2.03, 5.62, 53.06], [7.01, 3.96, 53.29], [3.48, 3.96, 52.85], [5.05, 5.62, 52.84], [3.6, 3.96, 50.76], [1.56, 5.62, 50.6], [5.2, 5.63, 50.63], [6.66, 3.96, 50.47], [5.2, 5.64, 48.34], [3.2, 3.96, 48.18], [6.74, 3.95, 48.17], [1.2, 5.62, 48.01], [6.81, 3.97, 45.89], [4.8, 5.63, 45.73], [1.28, 5.62, 45.72], [2.8, 3.96, 45.56], [1.35, 5.64, 43.44], [6.4, 3.96, 43.28], [2.88, 3.95, 43.27], [4.4, 5.62, 43.11], [2.95, 3.97, 40.99], [0.95, 5.63, 40.82], [4.48, 5.62, 40.82], [6.0, 3.96, 40.66], [4.55, 5.64, 38.54], [2.55, 3.96, 38.37], [6.08, 3.95, 38.37], [0.54, 5.62, 38.21], [6.15, 3.97, 36.09], [4.15, 5.63, 35.92], [0.62, 5.62, 35.92], [2.15, 3.96, 35.76], [0.7, 5.63, 33.65], [5.82, 3.98, 33.35], [2.2, 3.98, 33.39], [3.76, 5.62, 33.31], [2.23, 3.86, 31.27], [0.35, 2.24, 30.68], [3.77, 2.16, 31.24], [5.23, 3.93, 30.48], [2.03, 8.95, 53.06], [7.01, 7.29, 53.29], [3.48, 7.29, 52.85], [5.05, 8.95, 52.84], [3.6, 7.29, 50.76], [1.56, 8.95, 50.6], [5.2, 8.95, 50.63], [6.66, 7.29, 50.47], [5.2, 8.96, 48.34], [3.2, 7.29, 48.18], [6.74, 7.28, 48.17], [1.2, 8.95, 48.01], [6.81, 7.3, 45.89], [4.8, 8.95, 45.73], [1.28, 8.94, 45.72], [2.8, 7.29, 45.56], [1.35, 8.96, 43.44], [6.4, 7.29, 43.28], [2.88, 7.28, 43.27], [4.4, 8.95, 43.11], [2.95, 7.3, 40.99], [0.95, 8.95, 40.82], [4.48, 8.94, 40.82], [6.0, 7.29, 40.66], [4.55, 8.96, 38.54], [2.55, 7.29, 38.37], [6.08, 7.28, 38.37], [0.54, 8.95, 38.21], [6.15, 7.3, 36.09], [4.15, 8.95, 35.92], [0.62, 8.94, 35.92], [2.15, 7.29, 35.76], [0.71, 8.95, 33.7], [5.83, 7.3, 33.46], [2.16, 7.28, 33.47], [3.75, 8.96, 33.35], [2.31, 7.34, 31.3], [0.53, 5.63, 30.47], [3.87, 5.83, 31.14], [5.35, 7.28, 31.04]], "relaxed_positions_A": [[7.06, 0.9, 7.19], [7.05, 8.89, 7.98], [7.05, 6.54, 7.67], [7.06, 2.34, 9.0], [3.53, 9.71, 9.84], [5.54, 6.06, 9.48], [1.51, 6.06, 9.48], [1.7, 8.53, 9.46], [1.84, 3.85, 9.18], [5.36, 8.53, 9.46], [5.21, 3.85, 9.18], [7.06, 6.34, 11.19], [3.53, 6.12, 10.81], [3.53, 3.75, 10.8], [7.06, 8.76, 11.22], [7.06, 1.15, 11.19], [3.53, 1.41, 11.22], [3.53, 7.4, 12.8], [7.06, 4.83, 12.99], [1.75, 1.3, 12.86], [5.31, 1.3, 12.86], [5.12, 3.66, 12.82], [5.38, 8.84, 12.9], [1.93, 3.66, 12.82], [1.67, 8.83, 12.9], [3.53, 1.34, 14.49], [7.06, 1.16, 14.49], [0.0, 8.73, 14.62], [3.53, 3.74, 14.62], [3.53, 6.15, 14.75], [7.06, 6.33, 14.75], [7.06, 2.5, 16.38], [3.53, 0.0, 16.38], [5.29, 6.24, 16.38], [1.76, 6.24, 16.38], [1.63, 8.64, 16.38], [1.89, 3.84, 16.38], [5.42, 8.64, 16.38], [5.16, 3.84, 16.38], [0.0, 6.33, 18.02], [3.53, 6.15, 18.02], [3.53, 3.74, 18.15], [0.0, 8.73, 18.15], [7.06, 1.16, 18.28], [3.53, 1.34, 18.28], [3.53, 7.49, 19.91], [0.0, 4.99, 19.91], [1.76, 1.25, 19.91], [5.29, 1.25, 19.91], [5.16, 3.65, 19.91], [5.42, 8.83, 19.91], [1.89, 3.65, 19.91], [1.63, 8.83, 19.91], [3.53, 1.34, 21.55], [0.0, 1.16, 21.55], [0.0, 8.73, 21.68], [3.53, 3.74, 21.68], [3.53, 6.15, 21.81], [0.0, 6.33, 21.81], [7.04, 2.46, 23.46], [3.54, 9.83, 23.3], [5.28, 6.27, 23.44], [1.78, 6.28, 23.43], [1.6, 8.65, 23.49], [1.87, 3.84, 23.44], [5.46, 8.64, 23.48], [5.16, 3.85, 23.46], [0.01, 6.39, 25.06], [3.52, 6.17, 25.1], [3.47, 3.79, 25.23], [0.01, 8.74, 25.45], [-0.01, 1.11, 25.41], [3.55, 1.34, 25.1], [3.53, 7.51, 27.12], [0.1, 4.54, 26.22], [2.01, 1.17, 26.77], [5.09, 1.09, 26.77], [5.27, 3.57, 26.85], [5.44, 8.84, 27.17], [1.83, 3.47, 26.95], [1.64, 8.93, 27.21], [3.62, 1.51, 28.52], [4.36, 3.93, 28.93], [3.13, 5.82, 28.65], [2.04, 2.31, 53.14], [7.03, 0.65, 53.37], [3.49, 0.65, 52.93], [5.06, 2.31, 52.92], [3.61, 0.65, 50.84], [1.58, 2.31, 50.68], [5.21, 2.31, 50.72], [6.67, 0.65, 50.55], [5.22, 2.32, 48.43], [3.22, 0.65, 48.26], [6.75, 0.64, 48.25], [1.21, 2.31, 48.1], [6.82, 0.66, 45.98], [4.82, 2.31, 45.81], [1.29, 2.3, 45.8], [2.81, 0.64, 45.65], [1.36, 2.32, 43.52], [6.42, 0.65, 43.36], [2.89, 0.64, 43.35], [4.41, 2.31, 43.2], [2.96, 0.66, 41.07], [0.96, 2.31, 40.91], [4.49, 2.3, 40.9], [6.01, 0.64, 40.74], [4.56, 2.32, 38.62], [2.56, 0.65, 38.46], [6.09, 0.64, 38.45], [0.56, 2.31, 38.29], [6.16, 0.66, 36.17], [4.16, 2.31, 36.01], [0.64, 2.3, 36.0], [2.16, 0.64, 35.84], [0.7, 2.31, 33.7], [5.82, 0.64, 33.59], [2.14, 0.63, 33.59], [3.79, 2.33, 33.4], [2.32, 0.62, 31.37], [0.35, 8.95, 30.67], [3.89, 9.0, 31.36], [5.35, 0.63, 31.18], [2.04, 5.64, 53.14], [7.03, 3.97, 53.37], [3.49, 3.98, 52.93], [5.06, 5.64, 52.92], [3.61, 3.98, 50.84], [1.58, 5.64, 50.68], [5.21, 5.64, 50.72], [6.67, 3.98, 50.55], [5.22, 5.65, 48.43], [3.22, 3.98, 48.26], [6.75, 3.97, 48.25], [1.21, 5.64, 48.1], [6.82, 3.99, 45.98], [4.82, 5.64, 45.81], [1.29, 5.63, 45.8], [2.81, 3.97, 45.65], [1.36, 5.65, 43.52], [6.42, 3.98, 43.36], [2.89, 3.97, 43.35], [4.41, 5.64, 43.2], [2.96, 3.99, 41.07], [0.96, 5.64, 40.91], [4.49, 5.63, 40.9], [6.01, 3.97, 40.74], [4.56, 5.65, 38.62], [2.56, 3.98, 38.46], [6.09, 3.97, 38.45], [0.56, 5.64, 38.29], [6.16, 3.99, 36.17], [4.16, 5.64, 36.01], [0.64, 5.63, 36.0], [2.16, 3.97, 35.84], [0.72, 5.64, 33.71], [5.83, 3.99, 33.46], [2.19, 3.99, 33.48], [3.78, 5.64, 33.38], [2.27, 3.89, 31.33], [0.38, 2.26, 30.8], [3.79, 2.18, 31.32], [5.24, 3.93, 30.53], [2.04, 8.96, 53.14], [7.03, 7.3, 53.37], [3.49, 7.3, 52.93], [5.06, 8.96, 52.92], [3.61, 7.3, 50.84], [1.58, 8.96, 50.68], [5.21, 8.97, 50.72], [6.67, 7.3, 50.55], [5.22, 8.98, 48.43], [3.22, 7.3, 48.26], [6.75, 7.29, 48.25], [1.21, 8.96, 48.1], [6.82, 7.31, 45.98], [4.82, 8.97, 45.81], [1.29, 8.96, 45.8], [2.81, 7.3, 45.65], [1.36, 8.98, 43.52], [6.42, 7.3, 43.36], [2.89, 7.29, 43.35], [4.41, 8.96, 43.2], [2.96, 7.31, 41.07], [0.96, 8.97, 40.91], [4.49, 8.96, 40.9], [6.01, 7.3, 40.74], [4.56, 8.98, 38.62], [2.56, 7.3, 38.46], [6.09, 7.29, 38.45], [0.56, 8.96, 38.29], [6.16, 7.31, 36.17], [4.16, 8.97, 36.01], [0.64, 8.96, 36.0], [2.16, 7.3, 35.84], [0.73, 8.97, 33.75], [5.84, 7.31, 33.55], [2.17, 7.29, 33.56], [3.77, 8.97, 33.43], [2.33, 7.34, 31.37], [0.52, 5.64, 30.59], [3.86, 5.84, 31.24], [5.35, 7.3, 31.13]], "largest_force_eV_per_A": 0.06}, "notes_on_the_results": {"warnings": ["ZnAl₂S₄'s bare levels, and so the dipole, are those of its partly filled plane, and may be far from a real surface's. So may the line-up, where the crystals hardly bond.", "The slab of SrZrN₂ carries a field, by which its levels are put 0.23 eV lower at the interface than in its middle. The values are less sure for that."]}, "run_times": ["structure search with the learned potential PET-MAD and D3 (204 atoms): 578 s on 16 vCPUs (AMD EPYC).", "r²SCAN+rVV10 potentials and edges of a bulk crystal in our DFT code, 2 runs (4 to 14 atoms): 5 to 11 s each on 16 vCPUs (AMD EPYC, Intel Xeon).", "HSE06 band edges of a bulk crystal in our DFT code, 2 runs (4 to 14 atoms): 12 to 13 s each on 16 vCPUs (AMD EPYC).", "r²SCAN+rVV10 relaxation of a slab in our DFT code, 3 runs (84 to 204 atoms): 61 to 1,165 s each on 16 vCPUs (Intel Xeon).", "r²SCAN+rVV10 single point of a slab in our DFT code, 3 runs (84 to 204 atoms): 36 to 365 s each on 16 vCPUs (Intel Xeon)."]}